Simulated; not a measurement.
{"property": "local vibrational modes of a defect", "host": "cuprite Cu₂O", "formula": "Cu2O", "defect": "N on a site of O paired with Zn on a site of Cu", "symbol": "N_O–Zn_Cu", "charge": "0", "space_group_of_the_host": "Pn-3m", "series": ["Local modes of N on a site of O paired with another defect, in cuprite Cu₂O", "Local modes of N_O–Zn_Cu in cuprite Cu₂O, by charge", "Local modes of N_O–Zn_Cu(0) across hosts"], "method": "Every value is calculated by DFT, and not measured, in the plane-wave PAW program VASP 6.6.1, and is in the meta-GGA r²SCAN unless it's under another method's name. The cell has 72 sites, on the lattice of r²SCAN in our DFT code, with one mean-value k-point, a cutoff of 500 eV and the PAW files Cu_GW, N_GW_new, O_GW_new and Zn_GW. Each run began with a rough one in PBEsol. The form and spin that it starts from were the lowest at this charge in HSE06, in a search of many sites, shapes and spins in our DFT code, on an earlier build, in which this charge is stable for some Fermi levels. That leaves out states whose carrier spreads into the host's bands. Such a search misses a lower form in about 4% of cases. r²SCAN relaxed that start, and moved the light atom (N#1) by ±0.02 Å along three axes. The other force constants began as the perfect supercell's in r²SCAN, with guessed springs for new bonds. Those that a local mode needs were then calculated, by further moves along it, until at least 95% of it lay along calculated moves. That analysis is by our own code. To compare methods, the screened hybrid HSE06 and the GGAs PBEsol and RPBE were each set to relax the defect in that cell, and to move it there along the highest of those modes, up to three (only the highest of a degenerate set), allowing for a small change in their shape. All keep that one lattice. Each method's own would change its values. There is no dispersion term, spin–orbit coupling, temperature or zero-point expansion of the lattice.", "lab_check": "For modes of heavier atoms, r²SCAN passed a check against 45 measured lines in semiconductors, with none in an oxide. It found no mode for one. Its harmonic values of the rest were 2.0% off on average and 9% at worst, and its changes between defects in one host were 8% off, with the right sign in 269 of the 270 that were over 3%. HSE06 was about 2% off, and PBEsol and RPBE 3 to 4% too low. Over both H and heavier atoms, 45 isotope shifts were 4.6% off. Most of the measured lines were read in abstracts, reviews and tables, and no mode in a gap of the host's bands was among them.", "known_error": "In 95 defects in oxides, nitrides and other crystals with wide gaps, a cell of about twice this size changed local modes by 0.5% on average and 2.6% at most, but for one that relaxed otherwise. A 2×2×2 k-mesh changed those of about 120 defects by 0.2% on average and 3% at most. Harder PAW files at 950 eV changed 115 defects' modes by 0.5% on average and 7% at most. Moving every atom changed three defects' by at most 0.2%. A mode near a band's edge can count as local in one cell and not in another, and one can be missed if it's weakly localised, above all in a gap, or if it lies mostly on a displaced neighbour. Under 1,000 cm⁻¹ HSE06's values, which come from its forces, are now and then rough. ", "definitions": "A local mode here lies outside the perfect crystal's phonon bands (over 1% above their top, or in a gap and 2.5% clear of them), and has at least 30% of its kinetic energy on the light atoms and their neighbours. The defect's other atoms may have modes of their own, which are given apart, and only where they were calculated and lie over 2% above the bands. The point group is that of the atoms within about 3 Å of the defect, to 0.05 Å. Modes that it makes degenerate are given as one, at their mean, since the cell's shape and its k-points can split them, and can lower the point group too. Wavenumbers are harmonic unless they're called anharmonic, and are for each element's commonest isotope. Whether a mode shows in infrared absorption or Raman scattering isn't calculated. A light atom's force constants and own wavenumbers are with every other atom held, along its three principal axes, and aren't lines of a spectrum. Its quartiles are those of the wavenumbers among which its kinetic energy along that axis is shared once all atoms move. Inside the host's bands these are rough, since they rest mostly on the perfect crystal's force constants, and are no sharp lines. A small v is a vacancy.", "structure_in_r²SCAN": {"shape": "One N lies on a 4-fold site of O, with 3 Cu at 1.81 to 1.82 Å and 1 Zn at 1.83 Å. One Zn lies on a 2-fold site of Cu, with 1 N at 1.83 Å and 1 O at 1.86 Å. Those two atoms are 1.83 Å apart.", "point_group": "C3v", "atoms_Å": {"N#1": "0.000 0.000 0.000", "Cu#2": "1.022 -1.084 -1.036", "Cu#3": "1.036 1.032 1.077", "Cu#4": "-1.080 1.030 -1.036", "Zn#5": "-1.068 -1.050 1.052", "O#6": "-2.134 -2.123 2.133"}, "largest_force_left_eV/Å": 0.007}, "electrons_in_r²SCAN": {"net_spin_μB": 0, "least_gap_within_one_spin_at_the_k_point_eV": 1.22, "energies_of_other_net_spins_above_it_unrelaxed_eV": {"2 μB": 1.17}}, "top_of_the_host's_phonon_bands_in_r²SCAN": "648 cm⁻¹, from the force constants of a perfect cell of 120 sites. Those lack the long-range field of the longest longitudinal optical waves, which may lie higher, or in a gap. Without that field a gap among the optical bands can also close, and a mode in it then isn't listed.", "local_modes": [{"r²SCAN_wavenumber_cm⁻¹": 706, "degeneracy": 1, "lies": "9% above the host's phonon bands", "motion": "It mainly stretches Zn#5–N#1.", "shares_of_its_kinetic_energy": {"N#1": 0.67, "Zn#5": 0.18, "O#6": 0.1}, "moves_for_a_longest_of_1": {"N#1": "0.66 0.50 -0.55", "Cu#2": "-0.04 0.03 0.04", "Cu#3": "-0.03 -0.03 -0.03", "Zn#5": "-0.14 -0.14 0.14", "O#6": "0.22 0.21 -0.21"}, "changes_of_bonds_with_those_moves": {"N#1–Cu#2": -0.45, "N#1–Cu#3": -0.39, "N#1–Cu#4": -0.24, "N#1–Zn#5": 1.24}, "direction_of_N#1's_move": "7° from a ⟨111⟩ direction", "isotopes_in_r²SCAN": [{"change": "¹⁵N in place of ¹⁴N at N#1", "wavenumber_cm⁻¹": 691, "shift_cm⁻¹": -15.3}], "by_method_cm⁻¹": {"r²SCAN": 706, "HSE06": 729, "PBEsol": 684, "RPBE": 697}, "methods'_range_as_%_of_their_mean": 6.4}, {"r²SCAN_wavenumber_cm⁻¹": 690, "degeneracy": 2, "split_in_this_cell_into_cm⁻¹": [691, 689], "lies": "7% above the host's phonon bands", "shares_of_its_kinetic_energy": {"N#1": 0.77, "Cu#4": 0.06, "Cu#2": 0.06, "Cu#3": 0.06}, "isotopes_in_r²SCAN": [{"change": "¹⁵N in place of ¹⁴N at N#1", "wavenumber_cm⁻¹": 673, "shift_cm⁻¹": -17.4}], "by_method_cm⁻¹": {"r²SCAN": 691, "HSE06": 692, "PBEsol": 684, "RPBE": 699}, "methods'_range_as_%_of_their_mean": 2.1}], "light_atoms_in_r²SCAN": [{"atom": "N#1", "neighbours_Å": {"Cu#2": 1.815, "Cu#3": 1.816, "Cu#4": 1.817, "Zn#5": 1.83}, "principal_axes": [{"axis": "-0.43 0.62 0.66", "force_constant_eV/Å²": 20.9, "own_wavenumber_cm⁻¹": 637, "quartiles_cm⁻¹": [690, 690, 690]}, {"axis": "0.90 0.19 0.40", "force_constant_eV/Å²": 20.8, "own_wavenumber_cm⁻¹": 636, "quartiles_cm⁻¹": [690, 690, 690]}, {"axis": "-0.12 -0.76 0.64", "force_constant_eV/Å²": 20.5, "own_wavenumber_cm⁻¹": 632, "quartiles_cm⁻¹": [570, 690, 710]}]}], "bonds_by_method_Å": {"mean from N#1 to Cu#2, Cu#3 and Cu#4": {"r²SCAN": 1.816, "HSE06": 1.822, "PBEsol": 1.813, "RPBE": 1.812}}, "host_crystal": {"primitive_cell_Å": ["4.2470 0.0000 0.0000", "0.0000 4.2470 0.0000", "0.0000 0.0000 4.2470"], "supercell_matrices": {"72 sites": [[2, -1, -1], [-2, -1, -1], [1, 1, -2]]}}, "run_times": ["r²SCAN relaxation, force constants and local modes, in VASP, in the small cell (72 atoms): 3,199 s on 16 vCPUs (AMD EPYC).", "HSE06 relaxation and displacements, in VASP, in the small cell (72 atoms): 2,657 s on 32 vCPUs (AMD EPYC).", "PBEsol relaxation and displacements, in VASP, in the small cell (72 atoms): 495 s on 16 vCPUs (AMD EPYC).", "RPBE relaxation and displacements, in VASP, in the small cell (72 atoms): 807 s on 16 vCPUs (AMD EPYC).", "r²SCAN single point at another spin, in VASP, in the small cell (72 atoms): 463 s on 16 vCPUs (AMD EPYC)."]}